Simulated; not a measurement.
{"series": "Ir clusters on α-cristobalite SiO₂(101) with 4.9 Si–H per nm²", "what_changes": "the number of atoms", "about": "These values are gathered from the members' own records, and the series may have further members that aren't given here. A pair of members is compared in the methods that have both. The methods disagree on it if two put it in opposite orders, each by more than any stated margin, and it's otherwise too close to tell if one is within that margin. Signs are counted likewise. A percentage is null where the mean size is within the margin. Agreement between methods doesn't show that they're right.", "quantities": [{"quantity": "energy per atom over the bulk metal, in eV", "methods_and_checks": ["Slab DFT in our DFT code, on the lowest flat and heaped clusters that a search with learned potentials and DFT found. Each semilocal method relaxed those, and any hybrid's or VASP's values are single points. A positive binding is a gain. One that breaks or much stretches a bond of the slab counts as reacted, and is used only where no other was found, or where most clusters react. A cluster is heaped if an atom sits on top of others, or stands over 1.2 Å above one and clearly further from the slab, so an upright one counts. Any other is called flat, and can be tilted, puckered or even three-dimensional. Either may be a saddle. This method missed our own marks against measurements. In r²SCAN+rVV10, dimers' binding on metals had a median error of 47% (0.09 eV; always guessing the measured median gives 34%), too strong in 6 of 14, with the right sign in 10 of 11 changes over 0.1 eV. Lone atoms' binding, nearly all on metals, had a median error of 26% (0.53 eV; always guessing the measured median gives 15%), too strong in 21 of 26, with the right sign in 48 of 62 changes over 0.1 eV. Whether the flat cluster of six is the lower gave the observed wetting in 50 of 59 pairs, and wrongly said 'wets' in 9 and 'does not wet' in 0, while guessing that metals alone are wetted gets 50. No nitride, silica or passivated face was among these. The search can miss a form's lowest cluster, and the slab, its mesh or a sheet's cell can be too small. A search of twice the effort from another seed, on 25 random pairs whose surface mostly stays intact, ended over 0.1 eV lower for 8 of 129 structures and as much higher for 1 (by at most 1.2 eV, or 11% of that one's binding against free atoms). It found 6 forms that the first hadn't, and missed 3. With a denser mesh (and a metal one layer thicker) or a wider sheet, the binding per atom of 12 clusters of four against free atoms moved by at most 0.09 eV (2%). Heaped less flat moved by at most 0.11 eV (10% of its mean size), but for one case whose new search missed the lowest heap, by 2.0 eV."], "members": [{"member": "2 atoms", "note": "The surface reacts, and a lower structure may well have been missed.", "r²SCAN+rVV10": 2.9, "PBEsol": 2.9, "rev-vdW-DF2": 2.85}, {"member": "3 atoms", "note": "The surface reacts, and a lower structure may well have been missed.", "r²SCAN+rVV10": 2.53, "PBEsol": 2.48, "rev-vdW-DF2": 2.48}], "agreement": {"margin": 0.04, "all methods": {"on_each_member's_sign": {"agree": 2, "disagree": 0}, "on_each_pair's_order": {"agree": 1, "disagree": 0}}, "PBEsol against r²SCAN+rVV10": {"on_each_member's_sign": {"agree": 2, "disagree": 0}, "on_each_pair's_order": {"agree": 1, "disagree": 0}, "mean_difference": -0.025, "mean_absolute_difference_as_percent_of_the_mean_size": 0.9, "mean_absolute_difference_in_changes_between_members_as_percent_of_their_mean_size": 13.5}, "rev-vdW-DF2 against r²SCAN+rVV10": {"on_each_member's_sign": {"agree": 2, "disagree": 0}, "on_each_pair's_order": {"agree": 1, "disagree": 0}, "mean_difference": -0.05, "mean_absolute_difference_as_percent_of_the_mean_size": 1.8, "mean_absolute_difference_in_changes_between_members_as_percent_of_their_mean_size": 0.0}}}]}